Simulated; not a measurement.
{"series": "Mn in place of Ir at the dislocations of Ir", "what_changes": "the dislocation", "about": "These values are gathered from the members' own records, and the series may have further members that aren't given here. A pair of members is compared in the methods that have both. The methods disagree on it if two put it in opposite orders, each by more than any stated margin, and it's otherwise too close to tell if one is within that margin. Signs are counted likewise. A percentage is null where the mean size is within the margin. Agreement between methods doesn't show that they're right.", "quantities": [{"quantity": "the binding energy at the best place found, in eV (positive for attraction)", "methods_and_checks": ["Plane-wave PAW DFT, on periodic arrays of dislocations 1 to 4 nm apart. PBEsol relaxed the structures, or RPBE those of Fe, Co and Ni, and the other methods are single points. This kind of calculation narrowly missed its check against measurements. r²SCAN gave 9 of 13 bindings within a factor of 1.5 (median error 18%), while H in Al, N in Fe, O in Ta and Ag in Al were 36 to 70% too weak. Differences between like cases had 13 of 16 signs right, but a median error of 53%, where 50% was allowed. That covers only the hosts Al, Fe, Ni, Cu, Ag, Ta and W."], "members": [{"member": "1/2⟨110⟩ 60° dislocation"}, {"member": "1/2⟨110⟩ edge dislocation", "RPBE": 0.3}]}]}